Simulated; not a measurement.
{"formula": "Po3Br", "space_group": "P-1", "property": "Bader charges", "method": {"name": "r²SCAN+rVV10, with Bader's analysis of the density", "program": "our DFT code", "known_error": "In our tests on over 100 crystals, our DFT code's and VASP's mean charges of an element differed by 0.01 e in the median, and by about 0.3 e at most, in perchlorates, where our DFT code's match a calculation with all the electrons."}, "notes": ["Sites are numbered by element in the order of the structure's list, and are given only where an element's atoms differ by 0.05 e or more.", "A Bader charge is not an oxidation state: in a salt it's usually smaller, and in an alloy it also counts how the atoms share the space.", "Our own script averages the atoms' charges, and gives any maximum of the density on a bond between two like atoms of a non-metal or metalloid to those atoms.", "Electrons between the atoms, as in an electride, count as an atom's unless the density has a maximum there.", "The values leave out spin–orbit coupling.", "The remaining notes are on the crystal's structure and ground state.", "Nearly all the compounds of Po from which the hull is built are copies of like elements' compounds, so a missing competing phase is likelier than usual."], "caution": "The crystal's structure or ground state is in some doubt; see the notes after the results.", "values": {"mean_charges_e": {"Po": 0.21, "Br": -0.62}, "charges_of_unlike_sites_e": {"Po1": 0.11, "Po2": 0.15, "Po3": 0.36}, "mean_basin_volumes_Å3": {"Po": 37.0, "Br": 35.1}}, "structure": {"cell": {"a": 7.157, "b": 7.368, "c": 5.793, "alpha": 93.06, "beta": 95.62, "gamma": 105.48}, "sites": [["Po", "2i", 0.0365, 0.2267, 0.2724], ["Po", "2i", 0.2343, 0.8634, 0.3691], ["Po", "2i", 0.3191, 0.5288, 0.6063], ["Br", "2i", 0.4036, 0.2057, -0.032]], "relaxed_in": "r²SCAN+rVV10", "starting_structure": "a guess, made by putting other elements into another crystal's structure, with its cell estimated from like compounds, by learned potentials and a fit to DFT's volumes"}, "ground_state": {"method": "r²SCAN+rVV10", "program": "our DFT code", "energy_above_hull_meV_per_atom": 52, "magnetic_order": "none"}, "notes_on_the_results": {"notes": ["The remaining notes are on the crystal's structure and ground state.", "The crystal's relaxation moved far from the starting structure.", "The ground state's bands, in r²SCAN+rVV10, touch or overlap only slightly, and that functional can close a real gap.", "Spin–orbit coupling takes the ground state's density of states at the Fermi level from 0.04 to 0.11 per eV per atom."]}, "run_times": {"this_property": ["Our DFT code, r²SCAN+rVV10 single point with Bader charges (8 atoms, 150 k-points): 20 s on 16 vCPUs (Intel Xeon)."]}}